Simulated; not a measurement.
{"formula": "BaVF7", "space_group": "P2_1/m", "property": "elastic stiffness", "method": {"name": "r²SCAN, from the stresses under strains of about 1% with the atoms relaxed, at 0 K", "program": "dft", "known_error": "In our tests of r²SCAN on semiconductors and insulators without moments, the bulk modulus was typically 6% from the measured one (167 crystals), and the shear modulus 4%, mostly too high (57)."}, "notes": ["The constants are the independent ones, in Voigt's notation, with x along a and y in the plane of a and b.", "The first three moduli are a polycrystal's, as Hill's means of Reuss's and Voigt's bounds, and they give the sound speeds and the Debye temperature. The hydrostatic bulk modulus is a single crystal's, in the limit of zero pressure. The minimum conductivity is Cahill's estimate of what vibrations alone would carry in the same solid fully disordered, at high temperature, and isn't the crystal's.", "An elastically stable crystal can still have unstable vibrations.", "The remaining notes are on the crystal's structure and ground state.", "The gap of a halide in r²SCAN is typically 25 to 35% too narrow, by our tests."], "structure": {"cell": {"a": 4.858, "b": 7.386, "c": 6.846, "beta": 94.19}, "sites": [["Ba", "2e", 0.0366, 0.25, 0.3138], ["V", "2e", 0.4503, 0.25, 0.7842], ["F", "2e", 0.1606, 0.25, 0.9338], ["F", "2e", 0.5684, 0.25, 0.5229], ["F", "2e", 0.6094, 0.25, 0.0417], ["F", "4f", 0.1988, 0.082, 0.6503], ["F", "4f", 0.342, 0.5512, 0.2097]], "relaxed_in": "r²SCAN", "starting_structure": "a guess, made by putting other elements into a known structure and scaling its cell"}, "values": {"bulk_modulus_GPa": 43.8, "shear_modulus_GPa": 22.2, "young_modulus_GPa": 56.9, "poisson_ratio": 0.28, "elastically_stable": true, "elastic_constants_GPa": {"C11": 55.5, "C12": 30.5, "C13": 24.1, "C22": 93.3, "C23": 32.8, "C33": 84.7, "C44": 18.9, "C55": 30.5, "C66": 19.9, "C15": 1.0, "C25": -5.8, "C35": 10.3, "C46": -6.3}, "density_g_per_cm3": 4.36, "hydrostatic_bulk_modulus_GPa": 42.2, "bulk_modulus_bounds_GPa": [42.2, 45.4], "shear_modulus_bounds_GPa": [20.7, 23.6], "universal_anisotropy_index": 0.77, "bulk_over_shear_modulus": 1.98, "young_moduli_along_x_y_z_GPa": [43.1, 68.6, 64.8], "linear_compressibilities_along_x_y_z_per_TPa": [12.9, 3.97, 6.84], "longitudinal_sound_speed_km_per_s": 4.1, "transverse_sound_speed_km_per_s": 2.26, "mean_sound_speed_km_per_s": 2.51, "debye_temperature_K": 314, "minimum_lattice_thermal_conductivity_W_per_m_K": 0.84}, "ground_state": {"method": "r²SCAN", "program": "dft", "energy_above_hull_meV_per_atom": 46, "magnetic_order": "none"}, "run_times": {"this_property": ["r²SCAN relaxation in a fixed cell for the elastic constants, 9 runs (18 atoms, 72 k-points): from 11 s (3 steps) to 24 s (5 steps) on 16 vCPUs (AMD EPYC), summing to 2.7 min."]}}